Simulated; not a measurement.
{"property": "segregation of a dopant, solute or vacancy to a planar fault", "host": "AlN", "host_structure": "zinc-blende", "fault": "intrinsic stacking fault on (1 1 1)", "guest": "interstitial Li, at a charge of +1", "series": ["Interstitials at the intrinsic stacking fault on (1 1 1) in zinc-blende AlN"], "definition": "A segregation energy is that of the cell with the guest at a site, less that with it at the reference, 11.6 Å from the fault's middle. A negative one means that the fault binds the guest. The cell has a uniform background of opposite charge, and no free carriers. The record is for this charge alone, which needn't be the stable one. The fault is polar: in r²SCAN an electron's potential energy steps by +0.516 eV across it, as the height rises towards the cation face. So a positive guest lies 0.516 eV higher anywhere below the fault, until free carriers screen the step. Its energies are shifted to count from the crystal on the other side, with the repeated cell's own field taken out. Every method takes r²SCAN's step, so they agree more than they otherwise would. ", "method": "r²SCAN in VASP 6.6.1, with plane waves and PAW, in a fixed periodic cell of 264 sites, in which the faults lie 28 Å apart and the guest 10.7 Å from its images. The learned potential PET-MAD, which knows no charge, relaxed 37 starts, in the empty spheres and bonds near the fault and far from it. r²SCAN relaxed every atom from 19 starts, among them the potential's lowest forms, shaken and without symmetry. It took the PAW files N, Al and Li_sv, and our own optimiser moved the atoms. Any Bader charges are critic2's, on VASP's grid, and any moments are within the PAW spheres. The plane waves had a cutoff of 520 eV, with Gaussian smearing of 0.01 eV, and energies are taken to zero width. The k-mesh was 2×2×1, shifted off Γ. Each final structure was run with and without spin, unless it had closed shells and a gap of over 0.4 eV, and the lower state kept. HSE06 and PBEsol repeated the main sites as single points on r²SCAN's structures, at 520 and 520 eV. The structures were scaled by 1.002 for PBEsol, which brings the pure host to that functional's own volume. HSE06 began from r²SCAN's spin, at the one k-point (¼, ¼, ¼) and with a coarser grid for the orbitals, and its energies add r²SCAN's change from those to its own mesh and grid. There is no spin–orbit coupling, and no vibration or temperature. Neighbours are listed out to 2.31 Å, or to 1.22 times the nearest one's distance if that is more. The clean fault's and the perfect crystal's values are from smaller cells, with their own meshes and cutoffs. VASP's warning BRMIX is harmless where it comes from starting a charged cell with neutral atoms' densities.", "known_errors": "No segregation energy has been checked against a measurement. Wider or longer cells moved ten guests' energies by 0.003 eV (3%) on average, and at most by 0.019. A search with about three times the starts, and harder shakes, changed one of 32 cases drawn at random by over 0.01 eV: an interstitial H, by 0.08. None of those guests had a lone pair. Any checks and tests that are quoted were made in another program, our DFT code, on like cells. On 33 cases in semiconductors, the two programs' segregation energies differed on average by 0.005 eV (2%) in r²SCAN and 0.004 (2%) in HSE06, and at most by 0.04 of 1.5 eV.", "segregation_energy_on_the_lowest_site_found_in_the_fault's_own_layers_eV": {"r2SCAN": 0.508, "HSE06": 0.511, "PBEsol": 0.477}, "agreement": "The methods agree on the sign. They span 0.034, or 7% of their mean size.", "lowest_site_near_the_fault": {"height_ang": 4.07, "segregation_energy_eV": {"r2SCAN": 0.001, "HSE06": -0.003, "PBEsol": 0.003}}, "sites": [{"height_ang": -1.1, "segregation_energy_eV": {"r2SCAN": 0.759}, "r2SCAN": {"neighbours_ang": "3 N at 1.909, 3 Al at 2.225", "bader_charge_e": 0.8, "gap_on_a_mesh_that_misses_the_band_edges_eV": 4.09}}, {"height_ang": 1.4, "segregation_energy_eV": {"r2SCAN": 0.508, "HSE06": 0.511, "PBEsol": 0.477}, "r2SCAN": {"neighbours_ang": "2 N at 1.909, 1 N at 1.914, 3 Al at 2.226", "bader_charge_e": 0.8, "gap_on_a_mesh_that_misses_the_band_edges_eV": 4.23}}, {"height_ang": 3.45, "segregation_energy_eV": {"r2SCAN": 1.565}, "r2SCAN": {"neighbours_ang": "1 Al at 2.062, 1 Al at 2.071, 2 Al at 2.079, 1 N at 2.118, 2 N at 2.128, 2 N at 2.133, 1 N at 2.142", "bader_charge_e": 0.8, "gap_on_a_mesh_that_misses_the_band_edges_eV": 4.26}}, {"height_ang": -3.46, "segregation_energy_eV": {"r2SCAN": 0.507}, "r2SCAN": {"neighbours_ang": "4 N at 1.858, 6 Al at 2.292", "bader_charge_e": 0.8, "gap_on_a_mesh_that_misses_the_band_edges_eV": 3.93}}, {"height_ang": 4.07, "segregation_energy_eV": {"r2SCAN": 0.001, "HSE06": -0.003, "PBEsol": 0.003}, "r2SCAN": {"neighbours_ang": "4 N at 1.857, 3 Al at 2.290, 3 Al at 2.296", "bader_charge_e": 0.8, "gap_on_a_mesh_that_misses_the_band_edges_eV": 4.24}}, {"height_ang": -4.09, "segregation_energy_eV": {"r2SCAN": 2.068}, "r2SCAN": {"neighbours_ang": "2 Al at 2.067, 2 Al at 2.075, 1 N at 2.122, 4 N at 2.133, 1 N at 2.145", "bader_charge_e": 0.8, "gap_on_a_mesh_that_misses_the_band_edges_eV": 3.89}}, {"height_ang": 11.63, "role": "the reference", "stands_at_eV": 0.0, "r2SCAN": {"neighbours_ang": "4 N at 1.859, 6 Al at 2.293", "bader_charge_e": 0.8, "gap_on_a_mesh_that_misses_the_band_edges_eV": 3.97}}, {"height_ang": 13.52, "segregation_energy_eV": {"r2SCAN": 1.559}, "r2SCAN": {"neighbours_ang": "2 Al at 2.069, 2 Al at 2.075, 1 N at 2.127, 4 N at 2.134, 1 N at 2.142", "bader_charge_e": 0.8, "gap_on_a_mesh_that_misses_the_band_edges_eV": 3.89}}, {"height_ang": -13.55, "segregation_energy_eV": {"r2SCAN": 0.52}, "r2SCAN": {"neighbours_ang": "4 N at 1.859, 5 Al at 2.292, 1 Al at 2.295", "bader_charge_e": 0.8, "gap_on_a_mesh_that_misses_the_band_edges_eV": 3.86}}], "clean_fault_r2SCAN": {"energy_mJ_per_m2": -166, "expansion_along_the_normal_ang": -0.045, "volume_for_each_site_ang3": 10.4}, "perfect_crystal_r2SCAN": {"space_group": "F-43m (216)", "unstrained_cell_to_which_the_indices_refer": {"a_ang": 4.368, "b_ang": 4.368, "c_ang": 4.368, "alpha": 90.0, "beta": 90.0, "gamma": 90.0}, "bulk_modulus_at_fixed_shape_and_sites_GPa": 212, "unstrained_gap_on_its_own_denser_mesh_eV": 3.94}, "structures_r2SCAN": {"about": "The atoms are those nearest the guest, in Å from it, with z along the fault's normal.", "cell_ang": [[9.265, -5.349, 0.0], [0.0, 10.698, 0.0], [0.0, 0.0, 27.693]], "at_a_height_of_1.4_ang": ["Li 0.000 0.000 0.000", "N 0.003 1.750 0.761", "N -1.515 -0.880 0.761", "N 1.520 -0.880 0.761", "Al 0.002 1.886 -1.178", "Al -1.634 -0.948 -1.178", "Al 1.638 -0.948 -1.177", "Al -1.601 0.922 1.461", "Al 1.606 0.922 1.460", "Al 0.003 -1.855 1.460", "N -1.521 0.877 -1.693", "N 1.526 0.877 -1.694", "N 0.002 -1.763 -1.694"], "at_the_reference": ["Li 0.000 0.000 0.000", "N -1.518 -0.876 0.618", "N 0.001 1.752 0.618", "N 1.518 -0.876 0.618", "N 0.000 0.000 -1.861", "Al -1.620 0.936 1.323", "Al 0.000 -1.871 1.323", "Al 1.621 0.936 1.323", "Al -1.618 -0.933 -1.332", "Al 1.618 -0.933 -1.332", "Al 0.000 1.868 -1.332"]}, "run_times": ["r²SCAN relaxation of the perfect crystal, in VASP (2 atoms): 113 s on 16 vCPUs (Intel Xeon).", "r²SCAN relaxation of a fault, with single points of it and of the perfect crystal, in VASP, 2 runs (22 to 40 atoms): 637 to 1,898 s each on 32 vCPUs (AMD EPYC, Intel Xeon).", "a search of a guest's sites and forms on the learned potential PET-MAD (264 atoms): 258 s on 16 vCPUs (Intel Xeon).", "r²SCAN runs of the wide cell without a guest, in VASP, 2 runs (264 atoms): 1,036 to 8,122 s each on 32 vCPUs (AMD EPYC).", "r²SCAN relaxation and single point of a guest at one site, in VASP, 19 runs (265 atoms): 2,595 to 12,833 s each on 32 vCPUs (AMD EPYC, Intel Xeon).", "HSE06 single points on r²SCAN's structures, in VASP, 3 runs (265 atoms): 2,758 to 4,801 s each on 32 vCPUs (AMD EPYC).", "PBEsol search for the perfect crystal's volume, in VASP (2 atoms): 26 s on 16 vCPUs (AMD EPYC).", "PBEsol single points on r²SCAN's structures, in VASP, 3 runs (265 atoms): 297 to 682 s each on 32 vCPUs (AMD EPYC)."]}